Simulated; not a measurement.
{"film": "amorphous InGaZnO₄ of low density (5.53 g/cm³)", "defect": "an oxygen vacancy", "series": "Oxygen vacancies in amorphous InGaZnO₄ of low density (5.53 g/cm³), from site to site", "method": "Plane-wave PAW DFT in our DFT code, at the one k-point (¼, ¼, ¼) and at the film's own fixed lattice. r²SCAN found the structures, with the middle of a smooth cutoff at 330 eV in the searches and then at 540 eV. HSE06, DD-PBE0 and HISS are single points at those structures, at 510 eV. DD-PBE0 has 1/ε∞ = 0.292 of exact exchange, by the film's calculated ε∞, and HISS is a double range-separated hybrid. An even number of electrons was relaxed without spin, and then tested for a lower magnetic state in r²SCAN, but in the hybrids only at saddles with a narrow gap. \"HSE06, relaxed\" is no single point, but has each structure converged again in HSE06. At each charge DFT relaxed starting structures about the site, and for a full shell that stayed there a learned potential proposed more. The lowest form at the site was taken, which needn't be the lowest in the cell. Where hops were searched, it then settled, step by step, into any lower minimum that it reaches with its electrons kept, either over less than 0.2 eV or, if that minimum is no hop away, by a way no higher than its lowest hop. Values are for the settled form unless they say otherwise. A vacancy lies at that O site of the perfect film which is left over when all O are matched to those by the least movement, so it can move while trapped electrons stay on some of the same metals. An ionised one often settles at another site, and its main level then includes that move. Annealing, which wasn't done, would let an ionised one find lower sites and the glass close up further about it, and so raise its levels. A hop moves an O or H by over 1.5 Å to another site, or changes what an H is bonded to. It keeps any trapped electrons at every minimum and saddle on its way, and in r²SCAN has a barrier back of at least 0.15 eV. Its barrier is r²SCAN's highest saddle over the start, with no zero-point energy or correction for images. Where it has several, those within 0.1 eV of that one were tested too, and some lower ones, as where its prefactor is large. Its rate adds the waiting time over any of them that lengthens the wait by a quarter or more in some method. An untested one may still be the slowest. A rate is along that one way, and counts no time in any minimum but the start. A hop's end may fall further. A single hop may be undone, so these aren't the activation energies of diffusion. Climbing-image nudged elastic bands (NEBs) ran towards the likeliest neighbouring minima. A saddle was sought at each hump, and any that converged was relaxed down both sides, until saddles, or NEBs with no hump, joined the two ends, or a few rounds had run. The lowest hops found are given, with each sort of end in turn. Rates are from harmonic transition-state theory with quantum modes and no thermal expansion, times Skodje and Truhlar's tunnelling factor for a parabolic barrier. A prefactor is one saddle's rate divided by exp(−barrier/kT), so it includes the zero-point energy, which the barrier leaves out. Every method's rate has r²SCAN's prefactor, in which any other mode within 15 cm⁻¹ of zero counts as 15. The modes are the whole cell's, at the lower cutoff. Structures and charges are r²SCAN's. In, Ga and Zn count as bonded to O within 2.65, 2.35 and 2.5 Å, and to H within 2.45, 2.2 and 2.25. A bond to O is broken or made if it passes that by 0.15 Å on both sides. Coordinates are in Å from the O, the vacant site, the H or the middle of two H.", "film's_making": "The film is modelled by 8 cubic, periodic and stoichiometric cells of 168 atoms, with no surface and no hydrogen of their own. A learned potential cooled each from a melt, at 10 K/ps from 1,900 to 700 K, in a swollen box that it then released, which left it less dense, with wider voids. r²SCAN relaxed the cells to zero pressure, though a cube keeps a shear stress of about 1 GPa, and aged them: it put a vacancy (neutral, and +2) or a proton at each O, or a hydride beside each metal atom, relaxed, undid that and relaxed again, and kept any form that was over 0.04 eV lower with no O–O or metal–metal bond. A wider search can still find lower ones. A sputtered or ALD film isn't made so, and its structure may differ.", "known_errors": "At 34 sites r²SCAN's search was repeated with twice the effort and another seed. Of their 50 lowest barriers, 37 stayed within 0.05 eV. The rest moved by a median of 24%, and three several-fold, mostly as the defect began in another form. At the full cutoff and with opposite finite differences, 12 hops' r²SCAN prefactors moved by 0.08 of a decade (root mean square; 20%), but the harmonic approximation itself wasn't tested. Converged again in cells eight times as large, in r²SCAN at the lower cutoff, 61 barriers moved by 0.10 eV (root mean square; 12% of their mean), and most where the defect rearranges the film widely. Nine more had saddles whose filled level lay over r²SCAN's conduction edge or within 0.3 eV of it, and at least four of those ionised. Even with their electrons kept at the defect, the nine fell by 25% on average (17% in HSE06 at those structures), and two by over 75%. At the same structures, 31 r²SCAN barriers differed in VASP by 0.05 eV (root mean square; 6%). Against the RPA at the same structures, 36 barriers of defects with H were on average 12% lower in r²SCAN, and 7 to 8% in HSE06 and DD-PBE0, while HISS's scattered by 12%. For 24 of bare vacancies, the root mean square difference was 5% in HSE06 and DD-PBE0, 10% in r²SCAN and 14% in HISS. ", "lab_check": "We found no measured barrier or rate that is known to be this defect's, so these values are unchecked. Models of films' anneals and transistors' drift that were built on like calculations have missed their tests against measurements.", "cell": {"atoms": "In24 Ga24 Zn24 O96", "side_Å": 12.94, "film's_density_g/cm³": 5.53}, "site": "cell 2, site 166 (In3Ga), an O that was chosen at random, apart from its cell's others", "charges": [{"charge": "+2", "start": {"vacant_O_site_in_the_perfect_film": {"its_metals_(and_how_many_O_each_has)": "Ga at 1.87 Å (4 O), In at 2.11 Å (5 O), In at 2.24 Å (6 O), In at 2.42 Å (5 O)", "Bader_charge_e": -1.32, "electron's_potential_energy_over_the_mean_at_O_eV": -0.03}}, "search": "11 relaxations at neighbouring places, 38 NEBs and 30 saddles", "hops": [{"hop": "the vacancy moves", "saddles_on_the_way": 1, "film's_change": {"furthest_move": "O by 2.28 Å", "move_over_0.5_Å": "7 O, 1 In and 1 Ga", "bonds_broken": "3 In–O and 1 Zn–O", "bonds_made": "5 In–O and 1 Ga–O"}, "saddle": {"its_unstable_mode_moves_most": "O", "moving_O's_metals": "Ga at 1.86 Å (4 O), In at 2.08 Å (6 O), In at 2.65 Å (6 O)", "atoms_within_3.5_Å_of_the_moving_O_xyz": "O 0.00 0.00 0.00; Ga 0.46 -0.56 -1.71; In 0.42 -1.30 1.57; In 1.63 1.62 1.31; O -1.14 0.11 -2.48; In -2.16 -1.61 -0.66; O -0.91 -2.62 0.62; O 1.05 0.27 2.76; O 1.78 0.59 -2.37; In -2.13 1.70 -1.35; O 1.39 2.70 -0.47; O 0.73 -2.35 -1.90; O 2.53 -2.26 0.83", "imaginary_wavenumber_cm⁻¹": 104}, "end": {"metals_about_the_emptied_site": "In3Zn"}, "end_over_the_start_eV": {"r²SCAN": -0.5, "HSE06": -0.57, "DD-PBE0": -0.64, "HISS": -0.84, "HSE06, relaxed": -0.54}, "barrier_eV": {"r²SCAN": 0.53, "HSE06": 0.54, "DD-PBE0": 0.52, "HISS": 0.47, "HSE06, relaxed": 0.56}, "barrier's_range_across_methods": {"eV": 0.09, "percent_of_their_mean": 18}, "zero-point_change_eV": 0.01, "rates": {"100 °C": {"prefactor_THz": 2.3, "log10_of_the_rate_per_second": {"r²SCAN": 5.2, "HSE06": 5.1, "DD-PBE0": 5.3, "HISS": 6.1, "HSE06, relaxed": 4.8}, "range_in_decades": 1.3}, "250 °C": {"prefactor_THz": 2.6, "log10_of_the_rate_per_second": {"r²SCAN": 7.3, "HSE06": 7.2, "DD-PBE0": 7.4, "HISS": 7.9, "HSE06, relaxed": 7.0}, "range_in_decades": 0.9}, "400 °C": {"prefactor_THz": 2.7, "log10_of_the_rate_per_second": {"r²SCAN": 8.5, "HSE06": 8.4, "DD-PBE0": 8.5, "HISS": 8.9, "HSE06, relaxed": 8.2}, "range_in_decades": 0.7}}}, {"hop": "the vacancy moves", "saddles_on_the_way": 1, "at_the_highest": "a rearrangement on the way", "film's_change": {"furthest_move": "O by 2.08 Å", "move_over_0.5_Å": "6 O, 2 Zn, 1 Ga and 1 In", "bonds_broken": "1 Ga–O and 4 Zn–O", "bonds_made": "4 In–O, 1 Ga–O and 2 Zn–O"}, "saddle": {"its_unstable_mode_moves_most": "O", "moving_O's_metals": "In at 2.13 Å (5 O), In at 2.13 Å (6 O), In at 2.29 Å (6 O)", "atoms_within_3.5_Å_of_the_moving_O_xyz": "O 0.00 0.00 0.00; In -1.16 -1.56 -0.87; In 1.11 -1.15 1.41; In -0.92 1.56 -1.39; Ga 1.84 -0.68 -1.62; O 0.45 0.22 -2.56; O 0.18 -2.66 0.28; O -2.48 0.02 -1.46; O 2.81 -0.69 0.07; O -1.53 2.58 0.36; O 1.90 0.33 2.62; In 2.81 1.49 1.13; O -0.33 -1.16 3.17", "imaginary_wavenumber_cm⁻¹": 113}, "end": {"metals_about_the_emptied_site": "InGaZn"}, "end_over_the_start_eV": {"r²SCAN": -0.76, "HSE06": -0.64, "DD-PBE0": -0.64, "HISS": -0.62, "HSE06, relaxed": -0.61}, "barrier_eV": {"r²SCAN": 0.64, "HSE06": 0.79, "DD-PBE0": 0.83, "HISS": 0.99, "HSE06, relaxed": 0.81}, "barrier's_range_across_methods": {"eV": 0.36, "percent_of_their_mean": 44}, "zero-point_change_eV": -0.04, "rates": {"100 °C": {"prefactor_THz": 4.8, "log10_of_the_rate_per_second": {"r²SCAN": 4.1, "HSE06": 2.1, "DD-PBE0": 1.4, "HISS": -0.7, "HSE06, relaxed": 1.7}, "range_in_decades": 4.8}, "250 °C": {"prefactor_THz": 3.8, "log10_of_the_rate_per_second": {"r²SCAN": 6.4, "HSE06": 5.0, "DD-PBE0": 4.5, "HISS": 3.0, "HSE06, relaxed": 4.8}, "range_in_decades": 3.4}, "400 °C": {"prefactor_THz": 3.5, "log10_of_the_rate_per_second": {"r²SCAN": 7.8, "HSE06": 6.7, "DD-PBE0": 6.3, "HISS": 5.1, "HSE06, relaxed": 6.5}, "range_in_decades": 2.7}}}, {"hop": "the vacancy moves", "saddles_on_the_way": 2, "at_the_highest": "a rearrangement on the way", "film's_change": {"furthest_move": "O by 2.38 Å", "move_over_0.5_Å": "11 O, 4 In, 3 Zn and 2 Ga", "bonds_broken": "4 In–O, 2 Ga–O and 3 Zn–O", "bonds_made": "6 In–O, 2 Ga–O and 4 Zn–O"}, "saddle": {"its_unstable_mode_moves_most": "O", "moving_O's_metals": "In at 2.14 Å (5 O), In at 2.14 Å (5 O), In at 2.28 Å (6 O)", "atoms_within_3.5_Å_of_the_moving_O_xyz": "O 0.00 0.00 0.00; In 0.89 -1.13 1.58; In -1.32 -1.55 -0.65; In -1.17 1.55 -1.19; O -0.32 0.02 -2.70; O -0.15 -2.66 0.66; Ga 1.28 -0.84 -2.40; O -2.71 0.04 -1.16; O -1.72 2.60 0.58; O 1.88 0.27 2.70; In 2.59 1.74 1.47; O 2.18 2.65 -0.35; O 2.54 0.54 -2.29; O 1.50 -2.54 -1.82", "imaginary_wavenumber_cm⁻¹": 51}, "end": {"metals_about_the_emptied_site": "In4"}, "end_over_the_start_eV": {"r²SCAN": 0.36, "HSE06": 0.32, "DD-PBE0": 0.26, "HISS": 0.08, "HSE06, relaxed": 0.34}, "barrier_eV": {"r²SCAN": 0.92, "HSE06": 0.93, "DD-PBE0": 0.93, "HISS": 0.96, "HSE06, relaxed": 0.95}, "barrier's_range_across_methods": {"eV": 0.04, "percent_of_their_mean": 4}, "zero-point_change_eV": 0.0, "other_saddles_that_slow_it": [{"over_r²SCAN's_highest_eV": {"r²SCAN": -0.05, "HSE06": -0.11, "DD-PBE0": -0.17, "HISS": -0.36}, "imaginary_wavenumber_cm⁻¹": 112, "zero-point_change_eV": 0.07, "prefactor_THz": {"100 °C": 0.022, "250 °C": 0.031, "400 °C": 0.036}}], "rates": {"100 °C": {"prefactor_THz": 2.4, "log10_of_the_rate_per_second": {"r²SCAN": -1.4, "HSE06": -0.8, "DD-PBE0": -0.4, "HISS": -0.6, "HSE06, relaxed": -1.0}, "range_in_decades": 1.0}, "250 °C": {"prefactor_THz": 2.6, "log10_of_the_rate_per_second": {"r²SCAN": 2.1, "HSE06": 2.5, "DD-PBE0": 3.0, "HISS": 3.2, "HSE06, relaxed": 2.4}, "range_in_decades": 1.1}, "400 °C": {"prefactor_THz": 2.7, "log10_of_the_rate_per_second": {"r²SCAN": 4.0, "HSE06": 4.4, "DD-PBE0": 4.7, "HISS": 5.2, "HSE06, relaxed": 4.3}, "range_in_decades": 1.2}}, "notes": ["Its rates count the other saddle given too, while the barrier and the prefactor beside them are those of r²SCAN's highest alone. A height over it is from single points at both saddles, as the search left them, with spin tested only at a narrow gap. Relaxed HSE06 takes HSE06's."]}]}, {"charge": "0", "start": {"vacant_O_site_in_the_perfect_film": {"its_metals_(and_how_many_O_each_has)": "Ga at 1.87 Å (4 O), In at 2.11 Å (5 O), In at 2.24 Å (6 O), In at 2.42 Å (5 O)", "Bader_charge_e": -1.32, "electron's_potential_energy_over_the_mean_at_O_eV": -0.03}, "trapped_electrons": {"of_the_highest_filled_level": "Ga with 3 O has 18% (and gains 0.55 e), In with 4 O has 18% (and gains 0.58 e)", "closest_of_those_metals": "Ga–In at 2.65 Å, against 3.23 in the perfect film"}}, "search": "12 relaxations at neighbouring places, 17 NEBs and 16 saddles", "ionising": "It can give electrons to the conduction band. In r²SCAN the lowest such way found has its top 0.53 eV over the start. That is only an upper bound, and has no rate, since the band lies well over its true edge at this k-point.", "hops": "None with a converged saddle and its electrons trapped all the way was found within about 3.5 eV, which doesn't show that there is none."}], "note_on_the_runs": "A run of rough relaxations has up to four, with the time of all and the steps of the longest.", "run_times": ["rough r²SCAN relaxations of a search, in our DFT code, 6 runs (167 atoms): 218 to 352 s each on 8 vCPUs (AMD EPYC).", "rough r²SCAN bands, with their saddles and descents, in our DFT code, 55 runs (167 atoms): 76 to 1,510 s each on 8 vCPUs (AMD EPYC, Intel Xeon).", "r²SCAN saddle search and single point, in our DFT code, 4 runs (167 atoms): 289 to 514 s each on 8 vCPUs (AMD EPYC).", "single points in HSE06, DD-PBE0, HISS, with the search for lower states, in our DFT code, 6 runs (167 atoms): 37 to 50 s each on one H200.", "HSE06 saddle search and single point, in our DFT code, 3 runs (167 atoms): 25 to 37 s each on one H200.", "r²SCAN relaxation and single point, in our DFT code, 3 runs (167 atoms): 243 to 252 s each on 8 vCPUs (AMD EPYC).", "HSE06 relaxation and single point, in our DFT code, 3 runs (167 atoms): 22 to 28 s each on one H200.", "the whole cell's rough r²SCAN force constants, by finite differences, in our DFT code, 4 runs (167 atoms): 158 to 186 s each on one H200.", "the whole cell's rough r²SCAN force constants, by finite differences, in our DFT code (167 atoms): 178 s on one H100.", "single points in r²SCAN, HSE06, DD-PBE0, HISS, with the search for lower states, in our DFT code, 2 runs (167 atoms): 43 to 68 s each on one H100."]}